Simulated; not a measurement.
{"property": "nucleation of a metal on a surface: a small cluster, flat against heaped", "metal": "Nb", "atoms": 6, "substrate": "bare TiC(100)", "series": ["Nb clusters on bare TiC(100), by the number of atoms", "Clusters of 6 atoms on bare TiC(100), by the metal", "Clusters of 6 Nb atoms, by the substrate"], "slab": "The slab was cut from the bulk crystal, with 4 atomic layers. The lowest 2 are held at the bulk's places. Its cell has 104 atoms. ", "method": "Plane-wave PAW DFT, with a dipole correction, a 3×3 k-mesh and 0.15 eV of Gaussian smearing, from which the energies are extrapolated to none. r²SCAN+rVV10 (cutoff 450 eV) chose the structures. RPBE (420 eV) and PBEsol (420 eV) relaxed those again wherever they give a value, with no wider search. All are on r²SCAN+rVV10's lattice. In the DFT code each final energy had a search for lower electronic states with collinear spins, which doesn't try every magnetic order. There is no spin–orbit, zero-point or thermal term, and no vibrations were calculated. The free atom is in each method's lowest state, which needn't be the real atom's.", "search": "The learned potentials PET-MAD-S v1.6.0 and PET-OMat-S v1.0.0 (with D3) and a third one relaxed 490 random, grown and altered starts, and any that split or came within 4.3 Å of its periodic image was dropped. r²SCAN+rVV10 at 450 eV on a 2×2 k-mesh shifted off Γ began to relax 23 of their low structures, and went on with 3, of which 2 had the full settings. A potential also chose some of the relaxations' steps, but every structure here ends on DFT's own forces (at most 0.06 eV/Å, or 0.08 in the other relaxed methods).", "definitions": "A cluster is heaped if an atom sits on top of others, or stands over 1.2 Å above one and clearly further from the slab, so an upright one counts. Any other is called flat, and can be tilted, puckered or even three-dimensional. Either may be a saddle. One under which a bond of the slab has parted counts apart, as reacted. Reactions, alloying and defects weren't searched for. But for their difference, the energies are of the lower of flat and heaped, and a positive binding is a gain.", "known_errors": "This method missed our own marks against measurements. In r²SCAN+rVV10, dimers' binding on metals had a median error of 47% (0.09 eV; always guessing the measured median gives 34%), too strong in 6 of 14, with the right sign in 10 of 11 changes over 0.1 eV. Lone atoms' binding, nearly all on metals, had a median error of 26% (0.53 eV; always guessing the measured median gives 15%), too strong in 21 of 26, with the right sign in 48 of 62 changes over 0.1 eV. Whether the flat cluster of six is the lower gave the observed wetting in 50 of 59 pairs, and wrongly said 'wets' in 9 and 'does not wet' in 0, while guessing that metals alone are wetted gets 50. No nitride, silica or passivated face was among these. A search of twice the effort from another seed, on 25 random pairs of this sort, ended over 0.1 eV lower for 8 of 129 structures and as much higher for 1 (by at most 1.2 eV, or 11% of that one's binding against free atoms). It found 6 forms that the first hadn't, and missed 3. With a denser mesh (and a metal one layer thicker) or a wider sheet, the binding per atom of 12 clusters of four against free atoms moved by at most 0.09 eV (2%). Heaped less flat moved by at most 0.11 eV (10% of its mean size), but for one case whose new search missed the lowest heap, by 2.0 eV.", "doubts": ["Some of these results are doubtful; see the notes after them."], "energies_eV": {"heaped less flat, for the whole cluster (positive if flat is lower)": {"r²SCAN+rVV10": 1.15, "RPBE": 0.99, "PBEsol": 1.06}, "binding per atom, against lone adatoms": {"r²SCAN+rVV10": 1.11, "RPBE": 1.05, "PBEsol": 1.19}, "binding of the last atom, against a lone adatom": {"r²SCAN+rVV10": 1.8, "RPBE": 1.64, "PBEsol": 1.87}, "energy per atom over the bulk metal": {"r²SCAN+rVV10": 1.11, "RPBE": 1.06, "PBEsol": 1.08}, "binding per atom, against free atoms": {"r²SCAN+rVV10": 5.65, "RPBE": 5.32, "PBEsol": 6.62}, "binding against two clusters, of 4 and 2 atoms": {"r²SCAN+rVV10": 1.84, "RPBE": 1.58, "PBEsol": 1.84}, "binding against two clusters, of 3 and 3 atoms": {"r²SCAN+rVV10": 2.3, "RPBE": 1.59, "PBEsol": 2.0}}, "agreement_on_the_sign": {"heaped less flat, for the whole cluster (positive if flat is lower)": "all 3 methods agree", "binding per atom, against lone adatoms": "all 3 methods agree"}, "structures_in_r²SCAN+rVV10": {"surface_cell_ang": [[11.02, 0.0], [0.0, 11.02]], "flat": {"shape": "planar", "raised_atoms": 0, "distances_between_neighbours_ang": [2.38, 2.38, 2.57, 2.78, 2.79, 2.85, 2.85, 3.17, 3.17], "each_atom's_nearest_in_the_slab_ang": ["C 2.07", "C 2.07", "C 2.16", "C 2.16", "C 2.03", "C 2.03"], "heights_over_the_clean_slab's_highest_atom_but_H_ang": [2.06, 2.06, 2.18, 2.18, 2.01, 2.01], "largest_move_of_a_slab_atom_but_H_ang": 0.17, "bader_charge_e": 1.79, "atoms'_Hirshfeld_moments_muB": [0.4, 0.4, 0.0, 0.0, 0.0, 0.0], "moment_of_the_cell_muB": 1.1, "work_function_eV": 3.35, "binding_within_the_cluster_lifted_off_and_frozen_eV": 16.14, "binding_of_that_frozen_cluster_to_the_slab_eV": 17.77, "distance_to_its_periodic_image_ang": 4.5, "atoms_from_its_middle_ang": ["Nb 0.89 0.93 -0.02", "Nb -0.89 -0.93 -0.02", "Nb 1.60 -2.17 0.10", "Nb -1.60 2.17 0.10", "Nb -3.33 0.55 -0.07", "Nb 3.33 -0.55 -0.07"], "nearest_slab_atoms_ang": ["C 3.42 -0.42 -2.09", "C -3.42 0.42 -2.09", "C 0.88 1.28 -2.06", "C -0.88 -1.28 -2.06", "C 1.68 -2.96 -1.91", "C -1.68 2.96 -1.91", "Ti 1.27 -0.84 -2.26", "Ti -1.27 0.84 -2.26", "Ti -3.84 2.59 -2.16", "Ti 3.84 -2.59 -2.16", "Ti 5.51 0.00 -2.22", "Ti 3.01 1.76 -2.18", "Ti -3.01 -1.76 -2.18", "Ti -0.45 -3.44 -2.16", "Ti 0.45 3.44 -2.16"]}, "heaped": {"shape": "three-dimensional", "raised_atoms": 1, "distances_between_neighbours_ang": [2.37, 2.46, 2.46, 2.53, 2.98, 2.98, 2.99, 3.0, 3.0, 3.01], "each_atom's_nearest_in_the_slab_ang": ["Ti 3.10, C 3.48", "C 2.24, C 2.47, Ti 2.52", "C 2.03", "C 2.00", "C 2.02", "C 2.23, C 2.48, Ti 2.51"], "heights_over_the_clean_slab's_highest_atom_but_H_ang": [3.06, 1.96, 2.05, 2.07, 2.04, 1.96], "largest_move_of_a_slab_atom_but_H_ang": 0.2, "bader_charge_e": 1.97, "atoms'_Hirshfeld_moments_muB": [-0.2, 0.0, -0.1, -0.2, -0.1, 0.0], "moment_of_the_cell_muB": -0.7, "work_function_eV": 3.24, "binding_within_the_cluster_lifted_off_and_frozen_eV": 17.13, "binding_of_that_frozen_cluster_to_the_slab_eV": 15.63, "distance_to_its_periodic_image_ang": 6.0, "atoms_from_its_middle_ang": ["Nb -0.07 0.34 0.87", "Nb 1.58 -1.88 -0.23", "Nb 2.05 1.07 -0.14", "Nb -0.52 2.62 -0.12", "Nb -2.30 0.20 -0.15", "Nb -0.74 -2.35 -0.23"], "nearest_slab_atoms_ang": ["C -0.56 2.81 -2.11", "C -2.27 0.25 -2.17", "C 2.00 1.10 -2.17", "C 0.30 -1.54 -2.03", "C 2.80 -3.11 -2.00", "C -1.40 -3.95 -2.00", "Ti -1.95 -1.87 -2.38", "Ti 2.51 -0.98 -2.38", "Ti 0.74 -3.66 -2.33", "Ti -0.12 0.58 -2.22", "Ti -4.43 -0.16 -2.33", "Ti 4.16 1.57 -2.33", "Ti 1.60 3.27 -2.28", "Ti -2.74 2.41 -2.27", "Ti -1.00 4.95 -2.28"]}}, "lone_adatom": {"binding_against_the_free_atom_eV": {"r²SCAN+rVV10": 4.55, "RPBE": 4.27, "PBEsol": 5.43}, "in_r²SCAN+rVV10": {"each_atom's_nearest_in_the_slab_ang": ["C 2.01, C 2.01"], "heights_over_the_clean_slab's_highest_atom_but_H_ang": [1.73], "largest_move_of_a_slab_atom_but_H_ang": 0.34, "bader_charge_e": 0.84, "atoms'_Hirshfeld_moments_muB": [0.0], "moment_of_the_cell_muB": 0.0, "work_function_eV": 3.78}}, "free_atom's_unpaired_electrons": {"r²SCAN+rVV10": 5.0, "RPBE": 5.0, "PBEsol": 5.0}, "bulk_metal_cohesive_energy_eV": {"r²SCAN+rVV10": 6.76, "RPBE": 6.39, "PBEsol": 7.7}, "clean_slab_in_r²SCAN+rVV10": {"work_function_eV": 4.5}, "other_runs": "Those of the lone adatom, the clean slab and the other references are in this pair's record of two atoms, and each smaller cluster's in its own.", "notes_on_the_results": {"doubts": ["With 3 Nb a reacted structure lies lower in r²SCAN+rVV10, so the intact ones that the energies use are only metastable.", "The program questioned the state or energy of the free atom in PBEsol (fractionally_occupied_shell)."]}, "run_times": ["relaxations with a learned potential, and not DFT, 5 runs (110 atoms): 2 to 27 s each on one shared H100.", "search for a cluster's structures on the learned potential PET-MAD-S v1.6.0 (110 atoms): 591 s on 8 vCPUs (AMD EPYC).", "search for a cluster's structures on the learned potential PET-OMat-S v1.0.0 (110 atoms): 326 s on 8 vCPUs (Intel Xeon).", "r²SCAN+rVV10 points of a first look at a cluster, in the DFT code, 11 runs (110 atoms): 11 to 13 s each on one H100.", "r²SCAN+rVV10 points of a first look at a cluster (first steps chosen on PET-MAD-S v1.6.0, corrected to them), in the DFT code, 7 runs (110 atoms): 19 to 25 s each on one H100.", "r²SCAN+rVV10 points of a first look at a cluster (first steps chosen on PET-OMat-S v1.0.0, corrected to them), in the DFT code, 5 runs (110 atoms): 18 to 21 s each on one H100.", "r²SCAN+rVV10 points that relax a cluster, with the search for lower states (first steps chosen on PET-MAD-S v1.6.0, corrected to them), in the DFT code, 2 runs (110 atoms): 130 to 144 s each on one H100.", "RPBE points that relax a cluster, with the search for lower states (first steps chosen on PET-MAD-S v1.6.0, corrected to them), in the DFT code, 2 runs (110 atoms): 52 to 61 s each on one H100.", "PBEsol points that relax a cluster, with the search for lower states (first steps chosen on PET-MAD-S v1.6.0, corrected to them), in the DFT code, 2 runs (110 atoms): 44 to 52 s each on one H100.", "r²SCAN+rVV10 single points of a cluster lifted off its slab, with the search for lower states, in the DFT code, 2 runs (6 atoms): 22 to 23 s each on one H100."]}